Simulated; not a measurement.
{"material": "P2₁3 CoSi(111) on R-3m LiRhO₂(0001)", "family": "metals on semiconductors and insulators", "design": {"substrate": "LiRhO2", "film": "CoSi", "fit": 1}, "method": "One abrupt interface between two stoichiometric slabs in vacuum, at 0 K, with the film strained to the substrate. Indices are on the axes of each space group's standard setting. Each crystal was relaxed beforehand in r²SCAN+rVV10 in VASP. The learned potential PET-MAD ranked its faces and endings, and with D3 chose the arrangement, and but for magnetic metals and some other magnets set the film's thinning and inner displacements and each slab's far face, which DFT holds as they are. r²SCAN+rVV10 in our DFT code (PAW, 480 eV, dipole correction) relaxed up to 6 Å on each side of the interface, and the same atoms of each slab alone, for up to three pairs of endings. The values are those of the pair with the highest work of separation less the cost of its two cuts, which is the potential's less what the bare slabs gain in DFT. Band edges are those of the unstrained bulk crystals in HSE06, plus any spin–orbit shift from r²SCAN in VASP, lined up by the atoms' potentials in each slab's middle, and followed to the interface along any field there.", "check_against_measurements": {"summary": "The barriers were compared with published measurements on 249 pairs, whatever face was measured and with a pair's two barriers related by its measured gap, and were 0.45 eV off for electrons and 0.53 for holes (root mean square), with the largest misses on wide gaps. Their differences between two substrates under one metal beat predicting none, though for electrons only narrowly without the gaps of over 5 eV, but those between two metals on one substrate didn't: they were 0.44 eV off against 0.38, though 70% of those measured at 0.2 eV or more had the right sign. The works were compared with those of 62 pairs, mostly from liquid drops on ceramics or glass and then raised by 28% (the median by which the solid metals' calculated surface energies exceed their liquids' measured surface tensions), and were 0.76 J/m² too high on average, most of all on nitrides, SiC and diamond, and their differences were worse than predicting none (1.04 against 0.54 J/m²). The dipole is unchecked. Where two metals' barriers were calculated to differ by 0.65 eV or more, the measured difference was typically a third of that, so a ranking of metals is the calculation's, and may not hold in real contacts. The 25 electron barriers that were calculated at 0.6 eV or less, with 1.5 eV or more for holes, were 0.5 eV too low on average. About a fifth of the library was added after this comparison: most of its magnets, ordered alloys and semimetals, every crystal of over 24 atoms, and those with Pr, Nd or a noble gas. Eleven electron barriers with those metals, seven of them Cr's, were then 0.77 eV off, or 0.43 without Cr on BN, which was 2.2 eV too low. Three more were stopped unfinished.", "properties": {"electron barrier": {"bar": "missed, with an error in a change of substrate of 0.63 eV, against a bar of 0.40 and 1.31 for predicting no change", "least_change_taken_as_resolved": "0.65 eV"}, "hole barrier": {"bar": "missed, with an error in a change of substrate of 0.80 eV, against a bar of 0.40 and 1.71 for predicting no change", "least_change_taken_as_resolved": "0.8 eV"}}, "failed": {"a barrier's change between two metals on one substrate": "an error of 0.44 eV, against a bar of 0.40 and 0.38 for predicting no change", "work of separation": "an error in a change of 1.04 J/m², against a bar of 0.45 and 0.54 for predicting no change"}}, "known_limit": "Against measurements of liquid metals on crystals with a gap, this method's works of separation did worse than predicting no change. They are those of ideal, clean faces, and can be many times the measured ones, above all on diamond, SiC and nitrides. Our DFT code often warns that a k-mesh, which is shifted off Γ, lacks the crystal's symmetry. For 107 bulk crystals with that warning, the HSE06 gaps were within 0.1 eV of VASP's. Its effect on the slabs is untested.", "warnings": ["Nothing tests how far the two crystals would react in time, or whether this interface could be grown. Other faces, endings or oxygen contents can give very different values."], "caution": "Some of these results are doubtful; see the notes after them.", "substrate": {"formula": "LiRhO2", "space_group": "R-3m", "lattice_lengths_A": [3.034, 3.034, 13.973], "face": "(0001)", "cells_in_the_ending": 2, "outer_planes_before_relaxing": "Li, O₂ at 1.2 Å, Rh₂ at 2.3 Å", "on_the_relaxed_bare_face": "each element's outermost atom lies at a depth of 0.0 Å for Li, 0.8 Å for O and 1.9 Å for Rh", "hse06_gap_eV": 3.38, "r2scan_rvv10_gap_without_spin_orbit_coupling_eV": 1.85, "spin_orbit_coupling_included": true, "bare_ionisation_energy_eV": 3.8, "bare_electron_affinity_eV": 0.42}, "film": {"formula": "CoSi", "space_group": "P2_13", "lattice_lengths_A": [4.376, 4.376, 4.376], "face": "(111)", "cells_in_the_ending": 1, "outer_planes_before_relaxing": "Si, Co₃ at 0.8 Å, Si₃ at 1.6 Å, CoSi at 2.4 Å", "on_the_relaxed_bare_face": "each element's outermost atom lies at a depth of 0.0 Å for Si and 0.9 Å for Co", "note": "The lattice lengths are the unstrained crystal's, and the bare levels the strained film's.", "bare_work_function_eV": 5.15}, "fit": "1 cell of CoSi(111) on 4 of LiRhO₂(0001), with [1-10] along [2-1-10], in 31.9 Å² and 104 atoms; the film is strained by −1.9% and −1.9% in the plane and +1.6% along its normal", "values": {"electron_barrier_eV": 1.26, "hole_barrier_eV": 2.13, "work_of_separation_J_per_m2": 1.22, "shortest_distance_across_A": 1.77, "interface_dipole_eV": 3.48}, "standard_errors": {}, "definitions": {"electron_barrier_eV": "The substrate's conduction edge less the Fermi level.", "hole_barrier_eV": "The Fermi level less the substrate's valence edge.", "work_of_separation_J_per_m2": "The energy to part the interface into two relaxed slabs, with the film still strained.", "shortest_distance_across_A": "The shortest distance between an atom of the substrate and one of the film.", "interface_dipole_eV": "How far joining raises the film's levels against the substrate's, from where a common vacuum level puts them."}, "search": ["the learned potential PET-MAD, with D3's dispersion, relaxed 32 placings of 2 pairs of endings, and has a work of separation of 1.44 J/m² for this one", "LiRhO₂(0001) is made neutral by a partly filled outer plane, and ends, before relaxing and in 2 cells of its face, in Li, O₂ at 1.2 Å, Rh₂ at 2.3 Å", "CoSi ends, before relaxing and in one cell of its face, in Si, Co₃ at 0.8 Å, Si₃ at 1.6 Å, CoSi at 2.4 Å", "CoSi is chiral, and the search may have laid it in either hand"], "other_endings": ["in the same DFT with CoSi ending in Co₃, Si₃ at 0.8 Å, CoSi at 1.6 Å, Co₃ at 2.5 Å, which ranks 0.35 J/m² behind: electron barrier 1.06 eV, hole barrier 2.33 eV, dipole +3.51 eV and work of separation 1.03 J/m², with a bare work function of 4.98 eV for CoSi and Co–Li nearest across (its joined cell's furthest atom, of Li, moved 0.65 Å)"], "bonding": "shortest distance across 1.77 Å (Si–O, the film's atom first); contacts within 1.17 times their covalent radii and 0.7 Å of both atoms' shortest: Si–O 3.1 per nm² at 1.77 Å, Co–Li 9.4 per nm² at 2.58 Å, Si–Li 9.4 per nm² at 2.75 Å", "structure": {"cell_A": [[3.034, 5.256, 0.0], [-6.069, 0.0, 0.0], [0.0, 0.0, 44.8]], "symbols": "Li O O Rh Rh O O Li Li O O Rh Rh O O Li Li O O Rh Rh O O Li Li O O Rh Rh O O Li Li O O Rh Rh O O Li Li O O Rh Rh O O Li Li O O Rh Rh O O Li Li O O Rh Rh O O Li Co Si Si Si Co Co Co Si Co Si Si Si Co Co Co Si Co Si Si Si Co Co Co Si Co Si Si Si Co Co Co Si Co Si Si Si Co Co Co Si", "substrate_atoms": 64, "positions_from_the_learned_potential_A": [[-3.03, 3.55, 6.8], [-1.52, 2.68, 7.57], [-3.04, 5.22, 7.64], [-3.04, 1.75, 8.66], [-1.52, 4.39, 8.73], [-1.52, 0.91, 9.76], [-3.04, 3.47, 9.8], [-1.51, 2.63, 11.01], [-3.03, 5.25, 11.03], [-3.03, 1.75, 12.24], [-1.52, 4.38, 12.24], [-1.52, 0.88, 13.33], [-3.03, 3.5, 13.33], [-3.03, 5.26, 14.41], [-1.52, 2.63, 14.41], [-3.03, 1.75, 15.66], [-1.52, 4.38, 15.66], [-1.52, 0.88, 16.9], [-3.03, 3.5, 16.9], [-3.03, 5.26, 17.99], [-1.52, 2.63, 17.99], [-1.52, 4.38, 19.07], [-3.03, 1.75, 19.07], [-1.52, 0.88, 20.3], [-3.04, 3.51, 20.27], [-0.02, 0.0, 21.52], [-1.52, 2.61, 21.52], [-1.52, 4.38, 22.55], [-3.03, 1.75, 22.62], [-3.02, 3.5, 23.66], [-1.52, 0.87, 23.81], [-1.52, 4.39, 24.92], [0.0, 3.55, 6.8], [1.52, 2.68, 7.57], [-0.0, 5.22, 7.64], [-0.0, 1.75, 8.66], [1.52, 4.39, 8.73], [-4.55, 0.91, 9.76], [-0.0, 3.47, 9.8], [-4.55, 2.63, 11.01], [0.01, 5.25, 11.03], [0.0, 1.75, 12.24], [1.52, 4.38, 12.24], [-4.55, 0.88, 13.33], [0.0, 3.5, 13.33], [0.0, 5.26, 14.41], [-4.55, 2.63, 14.41], [0.0, 1.75, 15.66], [1.52, 4.38, 15.66], [-4.55, 0.88, 16.9], [0.0, 3.5, 16.9], [0.0, 5.26, 17.99], [-4.55, 2.63, 17.99], [1.52, 4.38, 19.07], [0.0, 1.75, 19.07], [-4.57, 0.87, 20.28], [-0.01, 3.52, 20.28], [-3.02, 0.0, 21.52], [1.51, 2.62, 21.56], [1.52, 4.38, 22.63], [-0.01, 1.75, 22.62], [-0.02, 3.51, 23.66], [-4.56, 0.86, 23.66], [1.51, 2.62, 24.56], [1.52, 2.63, 38.0], [-0.56, 2.12, 37.5], [-3.07, 1.09, 37.51], [2.11, 4.68, 37.5], [-2.37, 3.14, 36.66], [-0.01, 4.27, 36.66], [-5.21, 0.49, 36.65], [1.52, 2.63, 35.86], [-1.52, 0.88, 35.59], [-3.61, 0.33, 34.93], [-3.03, 4.6, 34.92], [-0.95, 2.97, 34.93], [0.64, 1.4, 34.11], [-3.04, 2.49, 34.11], [0.89, 4.01, 34.11], [-1.52, 0.88, 33.32], [-1.52, 4.38, 33.06], [-3.61, 3.83, 32.36], [0.0, 2.85, 32.36], [-3.98, 1.21, 32.36], [0.63, 4.9, 31.58], [-0.0, 0.73, 31.58], [-2.15, 2.26, 31.58], [-1.52, 4.38, 30.76], [1.52, 2.63, 30.53], [-0.56, 2.08, 29.79], [-3.04, 1.1, 29.79], [2.08, 4.71, 29.79], [-2.38, 3.15, 29.04], [-0.01, 4.25, 29.04], [-5.19, 0.49, 29.04], [1.52, 2.63, 28.24], [-1.52, 0.88, 28.04], [-3.59, 0.33, 27.16], [-3.04, 4.61, 27.16], [-0.96, 2.95, 27.16], [0.6, 1.4, 26.59], [-3.03, 2.45, 26.59], [0.91, 4.04, 26.59], [-1.51, 0.88, 25.56]], "relaxed_positions_A": [[-3.03, 3.55, 6.8], [-1.52, 2.68, 7.57], [-3.04, 5.22, 7.64], [-3.04, 1.75, 8.66], [-1.52, 4.39, 8.73], [-1.52, 0.91, 9.76], [-3.04, 3.47, 9.8], [-1.51, 2.63, 11.01], [-3.03, 5.25, 11.03], [-3.03, 1.75, 12.24], [-1.52, 4.38, 12.24], [-1.52, 0.88, 13.33], [-3.03, 3.5, 13.33], [-3.03, 5.26, 14.41], [-1.52, 2.63, 14.41], [-3.03, 1.75, 15.66], [-1.52, 4.38, 15.66], [-1.52, 0.88, 16.9], [-3.03, 3.5, 16.9], [-3.03, 5.26, 17.99], [-1.52, 2.63, 17.99], [-1.52, 4.38, 19.07], [-3.03, 1.75, 19.07], [-1.52, 0.88, 20.31], [-3.03, 3.51, 20.3], [-0.02, 0.01, 21.54], [-1.52, 2.61, 21.54], [-1.52, 4.38, 22.57], [-3.03, 1.75, 22.65], [-3.01, 3.52, 23.67], [-1.52, 0.88, 23.87], [-1.52, 4.38, 24.93], [0.0, 3.55, 6.8], [1.52, 2.68, 7.57], [-0.0, 5.22, 7.64], [-0.0, 1.75, 8.66], [1.52, 4.39, 8.73], [-4.55, 0.91, 9.76], [-0.0, 3.47, 9.8], [-4.55, 2.63, 11.01], [0.01, 5.25, 11.03], [0.0, 1.75, 12.24], [1.52, 4.38, 12.24], [-4.55, 0.88, 13.33], [0.0, 3.5, 13.33], [0.0, 5.26, 14.41], [-4.55, 2.63, 14.41], [0.0, 1.75, 15.66], [1.52, 4.38, 15.66], [-4.55, 0.88, 16.9], [0.0, 3.5, 16.9], [0.0, 5.26, 17.99], [-4.55, 2.63, 17.99], [1.52, 4.38, 19.07], [0.0, 1.75, 19.07], [-4.56, 0.87, 20.3], [-0.01, 3.51, 20.3], [-3.02, 0.01, 21.54], [1.52, 2.63, 21.57], [1.52, 4.38, 22.65], [-0.0, 1.75, 22.65], [-0.02, 3.52, 23.67], [-4.55, 0.85, 23.67], [1.52, 2.63, 24.57], [1.52, 2.63, 38.11], [-0.56, 2.12, 37.62], [-3.07, 1.09, 37.62], [2.11, 4.68, 37.61], [-2.37, 3.13, 36.77], [-0.01, 4.27, 36.77], [-5.21, 0.49, 36.77], [1.51, 2.63, 35.97], [-1.52, 0.88, 35.7], [-3.62, 0.33, 35.04], [-3.03, 4.59, 35.04], [-0.95, 2.97, 35.04], [0.63, 1.4, 34.23], [-3.05, 2.48, 34.23], [0.88, 4.01, 34.23], [-1.52, 0.88, 33.43], [-1.52, 4.38, 33.17], [-3.61, 3.83, 32.47], [-0.0, 2.85, 32.47], [-3.98, 1.21, 32.47], [0.63, 4.9, 31.69], [-0.01, 0.73, 31.69], [-2.15, 2.26, 31.69], [-1.52, 4.38, 30.86], [1.51, 2.63, 30.64], [-0.57, 2.08, 29.9], [-3.04, 1.1, 29.9], [2.08, 4.7, 29.9], [-2.37, 3.14, 29.1], [-0.02, 4.26, 29.11], [-5.2, 0.48, 29.1], [1.51, 2.63, 28.37], [-1.52, 0.88, 28.1], [-3.58, 0.32, 27.21], [-3.04, 4.62, 27.21], [-0.97, 2.95, 27.21], [0.61, 1.43, 26.67], [-3.06, 2.45, 26.67], [0.93, 4.01, 26.67], [-1.52, 0.88, 25.64]], "largest_force_eV_per_A": 0.061}, "notes_on_the_results": {"warnings": ["LiRhO₂'s bare levels, and so the dipole, are those of its partly filled plane, and may be far from a real surface's. So may the line-up, where the crystals hardly bond.", "The joined cell has rearranged, moving an atom of Li in LiRhO₂ by 1.8 Å, and another search could end elsewhere."]}, "run_times": ["structure search with the learned potential PET-MAD and D3 (104 atoms): 204 s on 16 vCPUs (AMD EPYC).", "r²SCAN+rVV10 potentials and edges of a bulk crystal in our DFT code (4 atoms): 7 s on 16 vCPUs (AMD EPYC).", "HSE06 band edges of a bulk crystal in our DFT code (4 atoms): 5 s on 16 vCPUs (AMD EPYC).", "r²SCAN+rVV10 relaxation of a slab in our DFT code, 5 runs (40 to 104 atoms): 64 to 517 s each on 16 vCPUs (AMD EPYC).", "r²SCAN+rVV10 single point of a slab in our DFT code, 5 runs (40 to 104 atoms): 36 to 200 s each on 16 vCPUs (AMD EPYC, Intel Xeon)."]}